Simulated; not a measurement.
{"formula": "BaLuIO6", "space_group": "P312", "property": "band gap", "method": {"name": "HSE06, without phonons or spin–orbit coupling, but for the values that name the coupling", "program": "dft", "known_error": "In our tests on crystals other than halides to which it gave 4 to 6 eV, HSE06 missed 14 measured band gaps by 0.4 eV on average, nearly always too narrow, and 28 edges of absorption by as much, either way."}, "notes": ["The change that spin–orbit coupling makes to the gap is from HSE06 made self-consistent with it."], "structure": {"cell": {"a": 5.549, "c": 5.579}, "sites": [["Ba", "1a", 0, 0, 0], ["Lu", "1d", "1/3", "2/3", 0.5], ["I", "1f", "2/3", "1/3", 0.5], ["O", "6l", 0.4007, 0.043, 0.6941]], "relaxed_in": "r²SCAN", "starting_structure": "a guess, made by putting other elements into another crystal's structure, and relaxing or resizing it with learned potentials"}, "values": {"band_gap_eV": 4.18, "gap_type": "direct", "valence_top_at": "Γ", "conduction_bottom_at": "Γ", "least_direct_gap_eV": 4.18, "band_gap_with_spin_orbit_eV": 4.16, "least_direct_gap_with_spin_orbit_eV": 4.16}, "ground_state": {"method": "r²SCAN", "program": "dft", "energy_above_hull_meV_per_atom": 0, "band_gap_eV": 2.89, "band_gap_with_spin_orbit_eV": 2.78, "magnetic_order": "none"}, "run_times": {"this_property": ["HSE06 single point with band energies, 2 runs (9 atoms, bands at 1 k-point): 7 s (3×3×3 k-mesh) and 12 s (4×4×4 k-mesh) on 16 vCPUs (AMD EPYC).", "HSE06+SOC single point with band energies (9 atoms, 3×3×3 k-mesh, bands at 1 k-point): 39 s on 16 vCPUs (AMD EPYC).", "Together these used 15 vCPU-minutes."]}}